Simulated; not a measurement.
{"series": "The wires of Co (fcc) along [110]", "what_changes": "the diameter, and with it the cross-section's shape and any surplus element", "about": "These values are gathered from the members' own records, and the series may have further members that aren't given here. A pair of members is compared in the methods that have both. The methods disagree on it if two put it in opposite orders, each by more than any stated margin, and it's otherwise too close to tell if one is within that margin. Signs are counted likewise. A percentage is null where the mean size is within the margin. Agreement between methods doesn't show that they're right.", "quantities": [{"quantity": "the ballistic conductance per area along [110], in 1/(fΩ m²)", "methods_and_checks": ["Plane-wave DFT in VASP, for perfect, free-standing cuts through the crystal, relaxed in PBEsol in their shortest repeat, and scaled to each other method's lattice. Sizes are nominal. The ballistic conductance counts the open channels at 300 K, and isn't a resistivity. It hasn't been checked against measurements."], "members": [{"member": "0.46 nm, of Co4", "PBEsol": 2.0, "r²SCAN": 1.76, "RPBE": 1.91}, {"member": "0.61 nm, of Co7", "note": "A start with moments didn't settle or gave no result, so a lower magnetic state may be missed. In PBEsol a start from larger moments didn't settle or gave no result.", "PBEsol": 2.05, "r²SCAN": 1.39, "RPBE": 1.9}, {"member": "0.87 nm, of Co14", "note": "A start with moments didn't settle or gave no result, so a lower magnetic state may be missed. In PBEsol a start from larger moments didn't settle or gave no result.", "PBEsol": 1.28, "r²SCAN": 1.36, "RPBE": 1.31}, {"member": "0.99 nm, of Co18", "note": "A start with moments didn't settle or gave no result, so a lower magnetic state may be missed. In PBEsol a start from larger moments didn't settle or gave no result.", "PBEsol": 1.39, "r²SCAN": 1.28, "RPBE": 1.33}, {"member": "1.27 nm, of Co30", "PBEsol": 1.23, "r²SCAN": 1.2, "RPBE": 1.17}], "agreement": {"margin": 0.05, "all methods": {"on_each_member's_sign": {"agree": 5, "disagree": 0}, "on_each_pair's_order": {"agree": 6, "disagree": 1, "too_close_to_tell": 3}}, "r²SCAN against PBEsol": {"on_each_member's_sign": {"agree": 5, "disagree": 0}, "on_each_pair's_order": {"agree": 6, "disagree": 1, "too_close_to_tell": 3}, "mean_difference": -0.192, "mean_absolute_difference_as_percent_of_the_mean_size": 14.1, "mean_absolute_difference_in_changes_between_members_as_percent_of_their_mean_size": 71.6}, "RPBE against PBEsol": {"on_each_member's_sign": {"agree": 5, "disagree": 0}, "on_each_pair's_order": {"agree": 7, "disagree": 0, "too_close_to_tell": 3}, "mean_difference": -0.066, "mean_absolute_difference_as_percent_of_the_mean_size": 4.9, "mean_absolute_difference_in_changes_between_members_as_percent_of_their_mean_size": 16.5}}}, {"quantity": "the excess energy over the bulk and any surplus element, for the nominal surface, in J/m²", "methods_and_checks": ["Plane-wave DFT in VASP, for perfect, free-standing cuts through the crystal, relaxed in PBEsol in their shortest repeat, and scaled to each other method's lattice. Sizes are nominal. The ballistic conductance counts the open channels at 300 K, and isn't a resistivity. It hasn't been checked against measurements."], "members": [{"member": "0.46 nm, of Co4", "PBEsol": 2.97, "r²SCAN": 2.72, "RPBE": 2.21}, {"member": "0.61 nm, of Co7", "note": "A start with moments didn't settle or gave no result, so a lower magnetic state may be missed. In PBEsol a start from larger moments didn't settle or gave no result.", "PBEsol": 3.06, "r²SCAN": 2.8, "RPBE": 2.3}, {"member": "0.87 nm, of Co14", "note": "A start with moments didn't settle or gave no result, so a lower magnetic state may be missed. In PBEsol a start from larger moments didn't settle or gave no result.", "PBEsol": 2.85, "r²SCAN": 2.67, "RPBE": 2.13}, {"member": "0.99 nm, of Co18", "note": "A start with moments didn't settle or gave no result, so a lower magnetic state may be missed. In PBEsol a start from larger moments didn't settle or gave no result.", "PBEsol": 2.86, "r²SCAN": 2.69, "RPBE": 2.14}, {"member": "1.27 nm, of Co30", "PBEsol": 2.84, "r²SCAN": 2.65, "RPBE": 2.13}], "agreement": {"margin": 0.03, "all methods": {"on_each_member's_sign": {"agree": 5, "disagree": 0}, "on_each_pair's_order": {"agree": 6, "disagree": 0, "too_close_to_tell": 4}}, "r²SCAN against PBEsol": {"on_each_member's_sign": {"agree": 5, "disagree": 0}, "on_each_pair's_order": {"agree": 6, "disagree": 0, "too_close_to_tell": 4}, "mean_difference": -0.21, "mean_absolute_difference_as_percent_of_the_mean_size": 7.2, "mean_absolute_difference_in_changes_between_members_as_percent_of_their_mean_size": 44.6}, "RPBE against PBEsol": {"on_each_member's_sign": {"agree": 5, "disagree": 0}, "on_each_pair's_order": {"agree": 7, "disagree": 0, "too_close_to_tell": 3}, "mean_difference": -0.734, "mean_absolute_difference_as_percent_of_the_mean_size": 25.2, "mean_absolute_difference_in_changes_between_members_as_percent_of_their_mean_size": 25.0}}}]}